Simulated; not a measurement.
{"formula": "Ba3Sb4Se9", "space_group": "P2_1/c", "property": "band gap", "method": {"name": "HSE06, without phonons or spin–orbit coupling, but for the values that name the coupling", "program": "dft", "known_error": "In our tests on 150 semiconductors to which it gave 1 to 4 eV, HSE06 missed the measured gap by 0.3 eV on average, and was up to about 1 eV too narrow in ionic ones."}, "notes": ["HSE06's band edges were sought on its k-mesh, at points where the ground state's bands lie at or near their edges, and where its own levels pointed to a narrower gap. So a place that symmetry doesn't fix is usually taken from those bands, and is only rough.", "The change that spin–orbit coupling makes to the gap is from HSE06 made self-consistent with it.", "In our tests on 16 gaps under 4 eV, HSE06 with the coupling was 0.2 eV narrower than measured on average, and it can be 1 eV narrower in an ionic crystal.", "Coordinates of k are in the reciprocal axes of the conventional cell."], "values": {"band_gap_eV": 1.43, "gap_type": "indirect", "valence_top_at": "near k = (0.37, 0, −0.37)", "conduction_bottom_at": "zone-boundary point k = (0, 0, 0.5)", "least_direct_gap_eV": 1.51, "least_direct_gap_at": "Γ", "band_gap_with_spin_orbit_eV": 1.35, "least_direct_gap_with_spin_orbit_eV": 1.43}, "structure": {"cell": {"a": 4.372, "b": 17.4, "c": 26.084, "beta": 99.56}, "sites": [["Ba", "4e", 0.0192, 0.0586, 0.2676], ["Ba", "4e", 0.0728, 0.1712, 0.8262], ["Ba", "4e", 0.195, 0.125, 0.4499], ["Sb", "4e", 0.3206, 0.659, 0.511], ["Sb", "4e", 0.4287, 0.0913, 0.6071], ["Sb", "4e", 0.4329, 0.0337, 0.1099], ["Sb", "4e", 0.501, 0.744, 0.3231], ["Se", "4e", 0.0985, 0.6377, 0.8093], ["Se", "4e", 0.1178, 0.6387, 0.3504], ["Se", "4e", 0.1996, 0.0535, 0.9335], ["Se", "4e", 0.2063, 0.5662, 0.9609], ["Se", "4e", 0.2809, 0.2298, 0.0358], ["Se", "4e", 0.3512, 0.7467, 0.5916], ["Se", "4e", 0.3973, 0.5497, 0.1359], ["Se", "4e", 0.4535, 0.5372, 0.6979], ["Se", "4e", 0.4669, 0.7051, 0.227]], "relaxed_in": "r²SCAN+rVV10", "starting_structure": "a guess, made by putting other elements into another crystal's structure, and relaxing or resizing it with learned potentials"}, "ground_state": {"method": "r²SCAN+rVV10", "program": "dft", "energy_above_hull_meV_per_atom": 1, "band_gap_eV": 1.15, "band_gap_with_spin_orbit_eV": 1.08, "magnetic_order": "none"}, "run_times": {"this_property": ["HSE06 single point with band energies, 2 runs (64 atoms, 4 k-points, bands at 3 k-points): 2.5 to 3.6 min each on 32 vCPUs (Intel Xeon).", "HSE06+SOC single point with band energies (64 atoms, 4 k-points, bands at 3 k-points): 18 min on 32 vCPUs (AMD EPYC).", "Together these used 13 vCPU-hours."]}}